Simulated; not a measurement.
{"series": "Paramagnetic pairs with Si on a site of Al in α-Al₂O₃, at the charge 0", "what_changes": "its partner (a small v is a vacancy)", "about": "These values are gathered from the members' own records, and the series may have further members that aren't given here. A pair of members is compared in the methods that have both. The methods disagree on it if two put it in opposite orders, each by more than any stated margin, and it's otherwise too close to tell if one is within that margin. Signs are counted likewise. A percentage is null where the mean size is within the margin. Agreement between methods doesn't show that they're right.", "quantities": [{"quantity": "the principal hyperfine coupling of ²⁷Al, for the shell and along the axis where it's largest in HSE06, in MHz", "methods_and_checks": ["These are calculated by DFT in VASP, in HSE06, a dielectric-dependent PBE0, r²SCAN and PBEsol, all at HSE06's static structure, with no spin–orbit coupling. Even in the hybrids, a small isotropic part can be off by tens of per cent or more for that reason, as each record's tests on radicals show. Each cell has one k-point. For the same spin density a coupling goes as 1/S. Against measured couplings, HSE06's median error in size was 7% for nuclei other than transition-metal guests' own, which passed our check, and 39% for those, which missed it: d³ and d⁵ ions were too small, and the d⁷ and d⁸ ions of Co, Ni and Cu too large."], "members": [{"member": "C_O, S = 1/2", "HSE06": 81.0, "DD-PBE0": 81.5, "r²SCAN": 75.6, "PBEsol": 80.8}, {"member": "Ga_Al, S = 1/2", "note": "never the lowest charge", "HSE06": 7.43, "DD-PBE0": 6.56, "r²SCAN": 8.04, "PBEsol": 11.4}, {"member": "La_Al, S = 1/2", "note": "never the lowest charge", "HSE06": 54.5, "DD-PBE0": 52.7, "r²SCAN": 56.4, "PBEsol": 61.8}, {"member": "O_i, S = 1/2", "note": "never the lowest charge", "HSE06": -32.8, "DD-PBE0": -35.5, "r²SCAN": -28.1, "PBEsol": -24.6}, {"member": "Y_Al, S = 1/2", "note": "never the lowest charge", "HSE06": 12.0, "DD-PBE0": 11.1, "r²SCAN": 12.7, "PBEsol": 16.1}, {"member": "v_Al, S = 1", "HSE06": -12.7, "DD-PBE0": -13.1, "r²SCAN": -11.1, "PBEsol": -9.88}, {"member": "v_O, S = 1/2", "note": "never the lowest charge", "HSE06": 528.0, "DD-PBE0": 535.0, "r²SCAN": 527.0, "PBEsol": 499.0}], "agreement": {"margin": 1.0, "all methods": {"on_each_member's_sign": {"agree": 7, "disagree": 0}, "on_each_pair's_order": {"agree": 21, "disagree": 0}}, "DD-PBE0 against HSE06": {"on_each_member's_sign": {"agree": 7, "disagree": 0}, "on_each_pair's_order": {"agree": 21, "disagree": 0}, "mean_difference": 0.119, "mean_absolute_difference_as_percent_of_the_mean_size": 1.9, "mean_absolute_difference_in_changes_between_members_as_percent_of_their_mean_size": 1.8}, "r²SCAN against HSE06": {"on_each_member's_sign": {"agree": 7, "disagree": 0}, "on_each_pair's_order": {"agree": 21, "disagree": 0}, "mean_difference": 0.444, "mean_absolute_difference_as_percent_of_the_mean_size": 2.2, "mean_absolute_difference_in_changes_between_members_as_percent_of_their_mean_size": 1.9}, "PBEsol against HSE06": {"on_each_member's_sign": {"agree": 7, "disagree": 0}, "on_each_pair's_order": {"agree": 21, "disagree": 0}, "mean_difference": -0.401, "mean_absolute_difference_as_percent_of_the_mean_size": 7.6, "mean_absolute_difference_in_changes_between_members_as_percent_of_their_mean_size": 6.7}}}, {"quantity": "the principal hyperfine coupling of ¹⁷O, for the shell and along the axis where it's largest in HSE06, in MHz", "methods_and_checks": ["These are calculated by DFT in VASP, in HSE06, a dielectric-dependent PBE0, r²SCAN and PBEsol, all at HSE06's static structure, with no spin–orbit coupling. Even in the hybrids, a small isotropic part can be off by tens of per cent or more for that reason, as each record's tests on radicals show. Each cell has one k-point. For the same spin density a coupling goes as 1/S. Against measured couplings, HSE06's median error in size was 7% for nuclei other than transition-metal guests' own, which passed our check, and 39% for those, which missed it: d³ and d⁵ ions were too small, and the d⁷ and d⁸ ions of Co, Ni and Cu too large."], "members": [{"member": "C_O, S = 1/2", "HSE06": -39.8, "DD-PBE0": -40.3, "r²SCAN": -42.8, "PBEsol": -38.8}, {"member": "Ga_Al, S = 1/2", "note": "never the lowest charge", "HSE06": -204.0, "DD-PBE0": -208.0, "r²SCAN": -204.0, "PBEsol": -186.0}, {"member": "La_Al, S = 1/2", "note": "never the lowest charge", "HSE06": -146.0, "DD-PBE0": -147.0, "r²SCAN": -145.0, "PBEsol": -141.0}, {"member": "O_i, S = 1/2", "note": "never the lowest charge", "HSE06": -246.0, "DD-PBE0": -254.0, "r²SCAN": -269.0, "PBEsol": -215.0}, {"member": "Y_Al, S = 1/2", "note": "never the lowest charge", "HSE06": -114.0, "DD-PBE0": -116.0, "r²SCAN": -121.0, "PBEsol": -106.0}, {"member": "v_Al, S = 1", "HSE06": -148.0, "DD-PBE0": -156.0, "r²SCAN": -156.0, "PBEsol": -105.0}, {"member": "v_O, S = 1/2", "note": "never the lowest charge", "HSE06": -101.0, "DD-PBE0": -103.0, "r²SCAN": -106.0, "PBEsol": -93.5}], "agreement": {"margin": 1.0, "all methods": {"on_each_member's_sign": {"agree": 7, "disagree": 0}, "on_each_pair's_order": {"agree": 19, "disagree": 1, "too_close_to_tell": 1}}, "DD-PBE0 against HSE06": {"on_each_member's_sign": {"agree": 7, "disagree": 0}, "on_each_pair's_order": {"agree": 21, "disagree": 0}, "mean_difference": -3.64, "mean_absolute_difference_as_percent_of_the_mean_size": 2.6, "mean_absolute_difference_in_changes_between_members_as_percent_of_their_mean_size": 4.5}, "r²SCAN against HSE06": {"on_each_member's_sign": {"agree": 7, "disagree": 0}, "on_each_pair's_order": {"agree": 21, "disagree": 0}, "mean_difference": -6.43, "mean_absolute_difference_as_percent_of_the_mean_size": 4.7, "mean_absolute_difference_in_changes_between_members_as_percent_of_their_mean_size": 10.7}, "PBEsol against HSE06": {"on_each_member's_sign": {"agree": 7, "disagree": 0}, "on_each_pair's_order": {"agree": 19, "disagree": 1, "too_close_to_tell": 1}, "mean_difference": 16.2, "mean_absolute_difference_as_percent_of_the_mean_size": 11.4, "mean_absolute_difference_in_changes_between_members_as_percent_of_their_mean_size": 22.0}}}]}